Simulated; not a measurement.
{"title": "A molecule parts over two of the surface's atoms (the etchant: HCl; the proton's relay: none; the surface: bare monoclinic ZrO₂(-111); the earlier steps: 3 × HCl on one Zr; the atoms to which its halves are drawn: Zr and O)", "sort": "a molecule parts over two of the surface's atoms", "series": [{"series": "A molecule parts over two of the surface's atoms (the etchant: HCl; the proton's relay: none; the earlier steps: 3 × HCl on one cation; the atoms to which its halves are drawn: a cation and O)", "what_changes": "the surface and its site", "here": "bare monoclinic ZrO₂(-111); Zr and O"}, {"series": "A molecule parts over two of the surface's atoms (the etchant: HCl; the proton's relay: none; the surface: bare monoclinic ZrO₂(-111); the atoms to which its halves are drawn: Zr and O; the earlier steps' gas: HCl)", "what_changes": "the number of earlier steps on that atom", "here": "3"}, {"series": "A molecule parts over two of the surface's atoms (the etchant: HX; the proton's relay: none; the surface: bare monoclinic ZrO₂(-111); the earlier steps: 3 × HX on one Zr; the atoms to which its halves are drawn: Zr and O)", "what_changes": "the halogen X", "here": "Cl"}], "method": "The structures were to be converged with r²SCAN+rVV10 on a slab, in the DFT code, after any search for them with a learned potential.", "no_result": "The step wasn't searched, since the product of the earlier step *ZrCl₂ + *O + HCl(g) → *ZrCl₂–Cl + *O–H rearranged as it relaxed. ", "run_times": ["search for the lowest product with the learned potential PET-MAD and D3(BJ), 5 runs (110 to 114 atoms): 421 to 1,077 s each on 16 vCPUs (AMD EPYC, Intel Xeon).", "r²SCAN+rVV10 relaxation, with the learned potential PET-MAD choosing the steps, 13 runs (108 to 114 atoms): 35 to 126 s each on 16 vCPUs (AMD EPYC, Intel Xeon).", "r²SCAN+rVV10 single point, with a search for lower electronic states, 13 runs (108 to 114 atoms): 63 to 145 s each on 16 vCPUs (AMD EPYC, Intel Xeon).", "r²SCAN+rVV10 relaxation of a molecule in the DFT code, with the learned potential PET-MAD choosing the steps (2 atoms): 11 s on 8 vCPUs (AMD EPYC).", "r²SCAN+rVV10 single point of a molecule in the DFT code, with a search for lower electronic states (2 atoms): 15 s on 8 vCPUs (AMD EPYC)."]}